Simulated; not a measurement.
{"material": "P6₃/mmc LaSeF(0001) on C2/c SrSiO₃(10-1)", "family": "junctions of semiconductors and insulators", "design": {"substrate": "SrSiO3", "film": "LaSeF", "fit": 1}, "method": "One abrupt interface between two stoichiometric slabs in vacuum, at 0 K, with the film strained to the substrate. Indices are on the axes of each space group's standard setting. Each crystal was relaxed beforehand in r²SCAN+rVV10 in VASP. The learned potential PET-MAD ranked its faces and endings, and with D3 chose the arrangement, and but for magnetic metals and some other magnets set the film's thinning and inner displacements and each slab's far face, which DFT holds as they are. r²SCAN+rVV10 in our DFT code (PAW, 480 eV, dipole correction) relaxed up to 6 Å on each side of the interface, and the same atoms of each slab alone, for up to three pairs of endings. The values are those of the pair whose joined cell has the lowest energy in that DFT, once their unlike far faces are allowed for. The joined cells have the same atoms, and what one far face costs more than another is taken from single points of the same method, on slabs as wide as one repeat of the ending, which have those far faces, as the potential relaxed them, under the same top. Band edges are those of the unstrained bulk crystals in HSE06, plus any spin–orbit shift, lined up by the atoms' potentials in each slab's middle, and followed to the interface along any field there. The spin–orbit shifts of SrSiO₃ and LaSeF are from r²SCAN in VASP.", "check_against_measurements": {"summary": "The valence offsets were compared with published measurements on 103 pairs, whatever face was measured, and the conduction offsets on 40, many of them derived from measured gaps. They were 0.91 and 0.93 eV off (root mean square). Half of the valence offsets were within 0.38 eV, but 19 missed by over 1 eV, and the worst by 3.9 eV. Sorted afterwards, those with a face that is said to be made neutral by a partly filled plane, or with a warning of a field, did no better than predicting no change, and those with a gap of over 6 eV were about 1.2 eV off. The work and the dipole are unchecked. About a fifth of the library was added after this comparison: most of its magnets, ordered alloys and semimetals, every crystal of over 24 atoms, and those with Pr, Nd or a noble gas.", "properties": {"valence offset": {"bar": "missed, with a mean error in a change of 0.92 eV, against a bar of 0.35 and 1.76 for predicting no change", "least_change_taken_as_resolved": "0.95 eV"}, "conduction offset": {"bar": "missed, with a mean error in a change of 0.70 eV, against a bar of 0.35 and 1.42 for predicting no change", "least_change_taken_as_resolved": "0.95 eV"}}}, "warnings": ["Only those faces of SrSiO₃ that have small cells were tried, so it may have one of lower energy.", "Nothing tests how far the two crystals would react in time, or whether this interface could be grown. Other faces, endings or oxygen contents can give very different values."], "caution": "Some of these results are doubtful; see the notes after them.", "substrate": {"formula": "SrSiO3", "space_group": "C2/c", "lattice_lengths_A": [12.29, 7.119, 10.878], "face": "(10-1)", "cells_in_the_ending": 1, "outer_planes_before_relaxing": "O₂, Sr₂ at 1.0 Å, Si₂O₂ at 1.5 Å, O₄ at 1.7 Å", "on_the_relaxed_bare_face": "each element's outermost atom lies at a depth of 0.0 Å for O, 1.0 Å for Sr and 1.2 Å for Si", "hse06_gap_eV": 6.45, "r2scan_rvv10_gap_without_spin_orbit_coupling_eV": 5.24, "spin_orbit_coupling_included": true, "bare_ionisation_energy_eV": 8.01, "bare_electron_affinity_eV": 1.55}, "film": {"formula": "LaSeF", "space_group": "P6_3/mmc", "lattice_lengths_A": [4.205, 4.205, 8.193], "face": "(0001)", "cells_in_the_ending": 2, "outer_planes_before_relaxing": "Se, La₂F₂ at 2.0 Å", "on_the_relaxed_bare_face": "each element's outermost atom lies at a depth of 0.0 Å for Se, 1.0 Å for F and 1.7 Å for La", "note": "The lattice lengths are the unstrained crystal's, and the bare levels the strained film's.", "hse06_gap_eV": 2.45, "r2scan_rvv10_gap_without_spin_orbit_coupling_eV": 2.08, "spin_orbit_coupling_included": true, "bare_ionisation_energy_eV": 6.94, "bare_electron_affinity_eV": 4.49}, "fit": "6 cells of LaSeF(0001) on 1 of SrSiO₃(10-1), with [01-10] along [010], in 93.2 Å² and 210 atoms; the film is strained by +3.8% and −2.3% in the plane and −0.4% along its normal", "values": {"valence_offset_eV": 2.1, "conduction_offset_eV": -1.91, "work_of_separation_J_per_m2": 0.96, "shortest_distance_across_A": 2.26, "interface_dipole_eV": 1.03, "alignment": "straddling (type I), with the lower conduction edge in LaSeF and the higher valence edge in LaSeF"}, "standard_errors": {}, "definitions": {"valence_offset_eV": "The film's valence edge less the substrate's.", "conduction_offset_eV": "The film's conduction edge less the substrate's.", "work_of_separation_J_per_m2": "The energy to part the interface into two relaxed slabs, with the film still strained.", "shortest_distance_across_A": "The shortest distance between an atom of the substrate and one of the film.", "interface_dipole_eV": "How far joining raises the film's levels against the substrate's, from where a common vacuum level puts them."}, "search": ["the learned potential PET-MAD, with D3's dispersion, relaxed 32 placings of 2 pairs of endings, and has a work of separation of 1.01 J/m² for this one", "SrSiO₃ ends, before relaxing and in one cell of its face, in O₂, Sr₂ at 1.0 Å, Si₂O₂ at 1.5 Å, O₄ at 1.7 Å", "LaSeF(0001) is made neutral by a partly filled outer plane, and ends, before relaxing and in 2 cells of its face, in Se, La₂F₂ at 2.0 Å"], "other_endings": ["in the same DFT with LaSeF ending in LaF, Se₂ at 2.0 Å, which ranks 0.12 J/m² behind: valence offset +2.97 eV, conduction offset −1.03 eV, dipole −0.57 eV and work of separation 0.99 J/m², with a bare ionisation energy of 4.47 eV for LaSeF and La–O nearest across (its joined cell's furthest atom, of F, moved 4.23 Å; less sure, for a rearranged joined cell and the start of a reaction or of mixing)"], "bonding": "shortest distance across 2.26 Å (La–O, the film's atom first); contacts within 1.17 times their covalent radii and 0.7 Å of both atoms' shortest: La–O 3.2 per nm² at 2.26–2.86 Å, F–Sr 2.1 per nm² at 2.46–2.67 Å, Se–Sr 3.2 per nm² at 3.15–3.41 Å", "structure": {"cell_A": [[7.119, 0.0, 0.0], [0.0, 13.089, 0.0], [0.0, 0.0, 53.76]], "symbols": "O O Sr Sr Si Si O O O O O O Sr Sr Si Si O O O O O O O O Si Si Sr Sr O O O O Sr Sr Si Si O O O O O O Sr Sr Si Si O O O O O O O O Si Si Sr Sr O O O O Sr Sr Si Si O O O O O O Sr Sr Si Si O O O O O O O O Si Si Sr Sr O O O O Sr Sr Si Si O O O O O O Sr Sr Si Si O O O O O O O O Si Si Sr Sr O O Se La F La F Se Se La F La F Se Se La F La F Se Se La F La F Se Se La F La F Se Se La F La F Se Se La F La F Se Se La F La F Se Se La F La F Se Se La F La F Se Se La F La F Se Se La F La F Se Se La F La F Se Se La F La F Se Se La F La F Se", "substrate_atoms": 120, "positions_from_the_learned_potential_A": [[2.65, 4.01, 6.93], [0.9, 10.55, 6.93], [1.97, 8.63, 7.92], [1.6, 2.08, 7.92], [3.2, 4.84, 8.14], [0.36, 11.38, 8.14], [5.82, 11.33, 8.37], [4.86, 4.78, 8.36], [6.6, 2.72, 8.61], [4.08, 9.27, 8.6], [2.85, 6.38, 8.48], [0.72, 12.92, 8.47], [5.45, 0.61, 9.49], [5.22, 7.15, 9.49], [4.81, 10.46, 9.35], [5.87, 3.92, 9.35], [0.96, 10.53, 9.5], [2.6, 3.99, 9.5], [0.64, 8.01, 10.1], [2.92, 1.47, 10.1], [4.05, 11.57, 10.22], [6.63, 5.03, 10.22], [4.9, 3.1, 10.46], [5.78, 9.64, 10.46], [0.3, 9.5, 10.61], [3.26, 2.95, 10.61], [1.66, 5.89, 10.92], [1.9, 12.43, 10.92], [6.48, 0.15, 11.58], [4.2, 6.7, 11.58], [0.67, 10.09, 12.04], [2.89, 3.55, 12.04], [5.4, 4.48, 12.63], [5.28, 11.02, 12.63], [6.82, 0.88, 12.95], [3.86, 7.42, 12.95], [2.21, 7.3, 13.14], [1.35, 0.75, 13.14], [3.1, 11.91, 13.29], [0.46, 5.36, 13.29], [6.44, 2.38, 13.33], [4.24, 8.92, 13.33], [1.78, 9.74, 14.17], [1.78, 3.2, 14.17], [1.19, 6.47, 14.17], [2.37, 13.02, 14.17], [4.5, 6.47, 14.17], [6.18, 13.02, 14.17], [4.24, 4.02, 15.01], [6.44, 10.56, 15.01], [0.46, 7.58, 15.05], [3.1, 1.03, 15.05], [1.35, 12.19, 15.21], [2.21, 5.64, 15.21], [3.86, 5.52, 15.39], [6.82, 12.07, 15.39], [5.28, 1.92, 15.72], [5.4, 8.46, 15.72], [2.9, 9.34, 16.33], [0.66, 2.79, 16.33], [4.22, 6.25, 16.76], [6.46, 12.8, 16.76], [1.84, 0.58, 17.38], [1.72, 7.13, 17.38], [3.26, 10.07, 17.7], [0.3, 3.52, 17.7], [5.77, 3.4, 17.89], [4.91, 9.95, 17.89], [6.66, 8.01, 18.04], [4.02, 1.47, 18.04], [2.88, 11.57, 18.08], [0.68, 5.03, 18.08], [5.34, 5.85, 18.92], [5.34, 12.39, 18.92], [4.75, 2.57, 18.92], [5.93, 9.12, 18.92], [0.94, 2.57, 18.92], [2.62, 9.12, 18.92], [0.68, 0.12, 19.76], [2.88, 6.67, 19.76], [4.02, 3.68, 19.8], [6.66, 10.23, 19.8], [4.91, 8.29, 19.96], [5.77, 1.75, 19.96], [0.3, 1.62, 20.14], [3.26, 8.17, 20.14], [1.73, 11.1, 20.45], [1.84, 4.57, 20.47], [6.36, 5.43, 21.13], [4.32, 12.04, 21.16], [0.64, 2.36, 21.51], [2.93, 8.91, 21.51], [5.44, 9.78, 22.14], [5.22, 3.22, 22.15], [6.77, 6.14, 22.49], [3.87, 12.72, 22.53], [2.23, 12.53, 22.61], [1.29, 5.99, 22.62], [3.04, 4.05, 22.78], [0.58, 10.5, 22.78], [6.43, 7.65, 22.9], [4.16, 1.12, 23.01], [1.62, 1.9, 23.65], [1.82, 8.41, 23.6], [1.15, 11.74, 23.61], [2.33, 5.18, 23.66], [4.5, 11.76, 23.76], [6.14, 5.22, 23.74], [4.11, 9.3, 24.49], [6.36, 2.77, 24.56], [0.17, 12.88, 24.09], [3.13, 6.36, 24.33], [1.32, 4.32, 24.67], [2.15, 11.13, 24.82], [3.79, 10.8, 24.9], [6.82, 4.26, 24.93], [5.18, 7.16, 25.17], [5.44, 0.66, 25.22], [4.18, 11.34, 26.37], [6.43, 4.96, 26.31], [4.64, 11.43, 46.83], [5.86, 0.52, 45.28], [0.33, 2.71, 45.53], [2.53, 11.43, 44.79], [3.46, 0.52, 44.96], [4.86, 11.43, 42.94], [1.13, 0.53, 42.98], [7.11, 2.71, 40.92], [5.94, 0.53, 40.92], [3.55, 0.53, 40.92], [2.38, 11.43, 40.92], [4.77, 11.43, 38.88], [1.21, 0.52, 38.88], [5.99, 0.52, 36.84], [0.04, 2.71, 36.84], [2.43, 11.43, 36.84], [3.6, 0.53, 36.84], [4.77, 11.43, 34.8], [1.21, 0.53, 34.8], [7.11, 2.71, 32.76], [5.94, 0.53, 32.75], [3.55, 0.53, 32.76], [2.38, 11.43, 32.75], [4.76, 11.5, 30.65], [1.28, 0.5, 30.79], [6.17, 0.52, 28.95], [7.06, 2.84, 28.56], [2.18, 11.19, 27.62], [4.48, 1.3, 27.58], [1.26, 0.76, 26.83], [4.64, 2.7, 46.83], [5.86, 4.88, 45.28], [0.33, 7.07, 45.53], [2.53, 2.7, 44.79], [3.46, 4.88, 44.96], [4.86, 2.71, 42.94], [1.13, 4.89, 42.98], [7.11, 7.07, 40.92], [5.94, 4.89, 40.92], [3.55, 4.89, 40.92], [2.38, 2.71, 40.92], [4.77, 2.7, 38.88], [1.21, 4.89, 38.88], [5.99, 4.89, 36.84], [0.04, 7.07, 36.84], [2.43, 2.7, 36.84], [3.6, 4.89, 36.84], [4.77, 2.71, 34.8], [1.21, 4.89, 34.8], [7.11, 7.07, 32.76], [5.94, 4.89, 32.75], [3.55, 4.89, 32.76], [2.38, 2.71, 32.75], [4.76, 2.69, 30.71], [1.26, 4.85, 30.73], [5.94, 4.96, 28.52], [0.06, 6.94, 28.78], [2.4, 2.57, 28.8], [4.87, 7.37, 27.59], [3.18, 4.8, 27.36], [4.64, 7.06, 46.83], [5.86, 9.24, 45.28], [0.33, 11.43, 45.53], [2.53, 7.07, 44.79], [3.46, 9.25, 44.96], [4.86, 7.07, 42.94], [1.13, 9.25, 42.98], [7.11, 11.43, 40.92], [5.94, 9.25, 40.92], [3.55, 9.25, 40.92], [2.38, 7.07, 40.92], [4.77, 7.07, 38.88], [1.21, 9.25, 38.88], [5.99, 9.25, 36.84], [0.04, 11.43, 36.84], [2.43, 7.07, 36.84], [3.6, 9.25, 36.84], [4.77, 7.07, 34.8], [1.21, 9.25, 34.8], [7.11, 11.43, 32.76], [5.94, 9.25, 32.75], [3.55, 9.25, 32.76], [2.38, 7.07, 32.75], [4.72, 7.06, 30.77], [1.19, 9.29, 30.71], [5.96, 9.17, 28.78], [6.9, 11.38, 28.25], [2.43, 7.21, 28.72], [3.57, 9.38, 28.45], [0.83, 8.77, 26.58]], "relaxed_positions_A": [[2.65, 4.01, 6.93], [0.9, 10.55, 6.93], [1.97, 8.63, 7.92], [1.6, 2.08, 7.92], [3.2, 4.84, 8.14], [0.36, 11.38, 8.14], [5.82, 11.33, 8.37], [4.86, 4.78, 8.36], [6.6, 2.72, 8.61], [4.08, 9.27, 8.6], [2.85, 6.38, 8.48], [0.72, 12.92, 8.47], [5.45, 0.61, 9.49], [5.22, 7.15, 9.49], [4.81, 10.46, 9.35], [5.87, 3.92, 9.35], [0.96, 10.53, 9.5], [2.6, 3.99, 9.5], [0.64, 8.01, 10.1], [2.92, 1.47, 10.1], [4.05, 11.57, 10.22], [6.63, 5.03, 10.22], [4.9, 3.1, 10.46], [5.78, 9.64, 10.46], [0.3, 9.5, 10.61], [3.26, 2.95, 10.61], [1.66, 5.89, 10.92], [1.9, 12.43, 10.92], [6.48, 0.15, 11.58], [4.2, 6.7, 11.58], [0.67, 10.09, 12.04], [2.89, 3.55, 12.04], [5.4, 4.48, 12.63], [5.28, 11.02, 12.63], [6.82, 0.88, 12.95], [3.86, 7.42, 12.95], [2.21, 7.3, 13.14], [1.35, 0.75, 13.14], [3.1, 11.91, 13.29], [0.46, 5.36, 13.29], [6.44, 2.38, 13.33], [4.24, 8.92, 13.33], [1.78, 9.74, 14.17], [1.78, 3.2, 14.17], [1.19, 6.47, 14.17], [2.37, 13.02, 14.17], [4.5, 6.47, 14.17], [6.18, 13.02, 14.17], [4.24, 4.02, 15.01], [6.44, 10.56, 15.01], [0.46, 7.58, 15.05], [3.1, 1.03, 15.05], [1.35, 12.19, 15.21], [2.21, 5.64, 15.21], [3.86, 5.52, 15.39], [6.82, 12.07, 15.39], [5.28, 1.92, 15.72], [5.4, 8.46, 15.72], [2.9, 9.34, 16.33], [0.66, 2.79, 16.33], [4.22, 6.25, 16.76], [6.46, 12.8, 16.76], [1.84, 0.58, 17.38], [1.72, 7.13, 17.38], [3.26, 10.07, 17.7], [0.3, 3.52, 17.7], [5.77, 3.4, 17.89], [4.91, 9.95, 17.89], [6.66, 8.01, 18.04], [4.02, 1.47, 18.04], [2.88, 11.57, 18.08], [0.68, 5.03, 18.08], [5.34, 5.85, 18.92], [5.34, 12.39, 18.92], [4.75, 2.57, 18.92], [5.93, 9.12, 18.92], [0.94, 2.57, 18.92], [2.62, 9.12, 18.92], [0.68, 0.12, 19.76], [2.88, 6.67, 19.76], [4.02, 3.68, 19.8], [6.66, 10.23, 19.8], [4.91, 8.29, 19.96], [5.77, 1.75, 19.96], [0.3, 1.62, 20.14], [3.26, 8.17, 20.14], [1.73, 11.11, 20.46], [1.83, 4.57, 20.47], [6.36, 5.44, 21.12], [4.33, 12.04, 21.16], [0.64, 2.36, 21.51], [2.92, 8.92, 21.5], [5.43, 9.79, 22.14], [5.23, 3.23, 22.14], [6.76, 6.16, 22.48], [3.87, 12.73, 22.52], [2.23, 12.55, 22.6], [1.29, 6.0, 22.6], [3.04, 4.06, 22.76], [0.57, 10.52, 22.77], [6.43, 7.66, 22.89], [4.16, 1.14, 22.99], [1.64, 1.92, 23.64], [1.81, 8.43, 23.59], [1.14, 11.76, 23.6], [2.34, 5.2, 23.64], [4.49, 11.79, 23.77], [6.14, 5.23, 23.73], [4.1, 9.32, 24.48], [6.38, 2.79, 24.54], [0.17, 12.91, 24.07], [3.14, 6.39, 24.3], [1.33, 4.35, 24.65], [2.14, 11.13, 24.8], [3.78, 10.82, 24.91], [6.83, 4.27, 24.91], [5.17, 7.17, 25.17], [5.43, 0.68, 25.2], [4.17, 11.35, 26.38], [6.43, 4.97, 26.3], [4.65, 11.41, 46.83], [5.87, 0.5, 45.28], [0.35, 2.69, 45.53], [2.55, 11.42, 44.79], [3.47, 0.51, 44.96], [4.87, 11.42, 42.94], [1.14, 0.51, 42.98], [7.12, 2.7, 40.92], [5.95, 0.51, 40.91], [3.56, 0.51, 40.92], [2.39, 11.42, 40.91], [4.79, 11.42, 38.88], [1.23, 0.51, 38.88], [6.01, 0.51, 36.84], [0.06, 2.69, 36.84], [2.45, 11.42, 36.84], [3.62, 0.51, 36.84], [4.79, 11.42, 34.8], [1.23, 0.51, 34.8], [7.12, 2.7, 32.75], [5.95, 0.51, 32.75], [3.56, 0.51, 32.75], [2.39, 11.42, 32.75], [4.76, 11.48, 30.65], [1.29, 0.47, 30.76], [6.15, 0.5, 28.93], [7.06, 2.82, 28.54], [2.18, 11.18, 27.66], [4.44, 1.28, 27.6], [1.23, 0.74, 26.81], [4.65, 2.69, 46.83], [5.87, 4.87, 45.28], [0.35, 7.06, 45.53], [2.55, 2.69, 44.79], [3.47, 4.87, 44.96], [4.87, 2.69, 42.94], [1.14, 4.88, 42.98], [7.12, 7.06, 40.92], [5.95, 4.88, 40.91], [3.56, 4.88, 40.92], [2.39, 2.69, 40.91], [4.79, 2.69, 38.88], [1.23, 4.87, 38.88], [6.01, 4.87, 36.84], [0.06, 7.06, 36.84], [2.45, 2.69, 36.84], [3.62, 4.88, 36.84], [4.79, 2.69, 34.8], [1.23, 4.88, 34.8], [7.12, 7.06, 32.75], [5.95, 4.88, 32.75], [3.56, 4.88, 32.75], [2.39, 2.69, 32.75], [4.77, 2.69, 30.69], [1.28, 4.84, 30.7], [5.96, 4.95, 28.52], [0.06, 6.94, 28.76], [2.39, 2.55, 28.8], [4.85, 7.36, 27.6], [3.22, 4.76, 27.29], [4.65, 7.05, 46.83], [5.87, 9.23, 45.28], [0.35, 11.42, 45.53], [2.55, 7.05, 44.79], [3.47, 9.23, 44.96], [4.87, 7.06, 42.94], [1.14, 9.24, 42.98], [7.12, 11.42, 40.92], [5.95, 9.24, 40.91], [3.56, 9.24, 40.92], [2.39, 7.06, 40.91], [4.79, 7.05, 38.88], [1.23, 9.24, 38.88], [6.01, 9.24, 36.84], [0.06, 11.42, 36.84], [2.45, 7.05, 36.84], [3.62, 9.24, 36.84], [4.79, 7.06, 34.8], [1.23, 9.24, 34.8], [7.12, 11.42, 32.75], [5.95, 9.24, 32.75], [3.56, 9.24, 32.75], [2.39, 7.06, 32.75], [4.73, 7.04, 30.76], [1.2, 9.28, 30.69], [5.94, 9.16, 28.78], [6.91, 11.36, 28.28], [2.43, 7.19, 28.69], [3.56, 9.36, 28.43], [0.82, 8.77, 26.56]], "largest_force_eV_per_A": 0.073}, "notes_on_the_results": {"warnings": ["LaSeF's bare levels, and so the dipole, are those of its partly filled plane, and may be far from a real surface's. So may the line-up, where the crystals hardly bond.", "The joined cell has rearranged, moving an atom of F in LaSeF by 3.0 Å, and another search could end elsewhere.", "Alone, the slab of LaSeF has rearranged, moving an atom of F by 2.9 Å, much as in the joined cell. Its bare levels are that slab's, and the work is measured against it.", "The comparison with measurements ranked the pairs of endings by their works of separation less the learned potential's costs of cutting their faces, and wasn't repeated with this ranking."]}, "run_times": ["structure search with the learned potential PET-MAD and D3 (210 atoms): 861 s on 16 vCPUs (AMD EPYC).", "r²SCAN+rVV10 potentials and edges of a bulk crystal in our DFT code, 2 runs (6 to 30 atoms): 6 to 16 s each on 16 vCPUs (AMD EPYC).", "HSE06 band edges of a bulk crystal in our DFT code (30 atoms): 9 s on 60 vCPUs (AMD EPYC).", "HSE06 band edges of a bulk crystal in our DFT code (6 atoms): 10 s on 16 vCPUs (AMD EPYC).", "r²SCAN+rVV10 relaxation of a slab in our DFT code, 5 runs (90 to 210 atoms): 80 to 926 s each on 16 vCPUs (Intel Xeon).", "r²SCAN+rVV10 single point of a slab in our DFT code, 5 runs (90 to 210 atoms): 69 to 394 s each on 16 vCPUs (Intel Xeon).", "r²SCAN+rVV10 single points of two or three slabs that differ in their far faces, for the ranking, in our DFT code (30 to 42 atoms): 88 s on 16 vCPUs (Intel Xeon).", "HSE06 band edges of SrSiO₃, at listed points and over the zone, in our DFT code (30 atoms): 30 s on 16 vCPUs (AMD EPYC).", "HSE06 band edges of LaSeF, at listed points and over the zone, in our DFT code (6 atoms): 18 s on 16 vCPUs (Intel Xeon)."]}